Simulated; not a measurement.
{"material": "Pnnm OsSb₂(101) on F-43m BeS(100)", "family": "junctions of semiconductors and insulators", "design": {"substrate": "BeS", "film": "OsSb2", "fit": 1}, "method": "One abrupt interface between two stoichiometric slabs in vacuum, at 0 K, with the film strained to the substrate. Indices are on the axes of each space group's standard setting. Each crystal was relaxed beforehand in r²SCAN+rVV10 in VASP. The learned potential PET-MAD ranked its faces and endings, and with D3 chose the arrangement, and but for magnetic metals and some other magnets set the film's thinning and inner displacements and each slab's far face, which DFT holds as they are. r²SCAN+rVV10 in our DFT code (PAW, 480 eV, dipole correction) relaxed up to 6 Å on each side of the interface, and the same atoms of each slab alone, for up to three pairs of endings. The values are those of the pair with the highest work of separation less the cost of its two cuts, which is the potential's less what the bare slabs gain in DFT. Band edges are those of the unstrained bulk crystals in HSE06, plus any spin–orbit shift from r²SCAN in VASP, lined up by the atoms' potentials in each slab's middle, and followed to the interface along any field there.", "check_against_measurements": {"summary": "The valence offsets were compared with published measurements on 103 pairs, whatever face was measured, and the conduction offsets on 40, many of them derived from measured gaps. They were 0.91 and 0.93 eV off (root mean square). Half of the valence offsets were within 0.38 eV, but 19 missed by over 1 eV, and the worst by 3.9 eV. Sorted afterwards, those with a face that is said to be made neutral by a partly filled plane, or with a warning of a field, did no better than predicting no change, and those with a gap of over 6 eV were about 1.2 eV off. The work and the dipole are unchecked. About a fifth of the library was added after this comparison: most of its magnets, ordered alloys and semimetals, every crystal of over 24 atoms, and those with Pr, Nd or a noble gas.", "properties": {"valence offset": {"bar": "missed, with a mean error in a change of 0.92 eV, against a bar of 0.35 and 1.76 for predicting no change", "least_change_taken_as_resolved": "0.95 eV"}, "conduction offset": {"bar": "missed, with a mean error in a change of 0.70 eV, against a bar of 0.35 and 1.42 for predicting no change", "least_change_taken_as_resolved": "0.95 eV"}}}, "known_limit": "Our DFT code often warns that a k-mesh, which is shifted off Γ, lacks the crystal's symmetry. For 107 bulk crystals with that warning, the HSE06 gaps were within 0.1 eV of VASP's. Its effect on the slabs is untested.", "warnings": ["Nothing tests how far the two crystals would react in time, or whether this interface could be grown. Other faces, endings or oxygen contents can give very different values."], "caution": "Some of these results are doubtful; see the notes after them.", "substrate": {"formula": "BeS", "space_group": "F-43m", "lattice_lengths_A": [4.865, 4.865, 4.865], "face": "(100)", "cells_in_the_ending": 2, "outer_planes_before_relaxing": "Be, S₂ at 1.2 Å, Be₂ at 2.4 Å", "on_the_relaxed_bare_face": "each element's outermost atom lies at a depth of 0.0 Å for Be and 0.2 Å for S", "hse06_gap_eV": 4.08, "r2scan_rvv10_gap_without_spin_orbit_coupling_eV": 3.53, "spin_orbit_coupling_included": false, "bare_ionisation_energy_eV": 6.62, "bare_electron_affinity_eV": 2.54}, "film": {"formula": "OsSb2", "space_group": "Pnnm", "lattice_lengths_A": [5.95, 6.703, 3.226], "face": "(101)", "cells_in_the_ending": 1, "outer_planes_before_relaxing": "Sb₂, Os₂ at 0.5 Å, Sb₂ at 1.0 Å, Sb₂ at 2.8 Å", "on_the_relaxed_bare_face": "each element's outermost atom lies at a depth of 0.0 Å for Sb and 0.5 Å for Os", "note": "The lattice lengths are the unstrained crystal's, and the bare levels the strained film's.", "hse06_gap_eV": 0.88, "r2scan_rvv10_gap_without_spin_orbit_coupling_eV": 0.51, "spin_orbit_coupling_included": true, "bare_ionisation_energy_eV": 5.1, "bare_electron_affinity_eV": 4.21}, "fit": "1 cell of OsSb₂(101) on 4 of BeS(100), with [10-1] along [01-1], in 47.3 Å² and 112 atoms; the film is strained by +2.6% and +1.7% in the plane and −0.9% along its normal", "values": {"valence_offset_eV": 1.68, "conduction_offset_eV": -1.51, "work_of_separation_J_per_m2": 0.95, "shortest_distance_across_A": 2.2, "interface_dipole_eV": 0.16, "alignment": "straddling (type I), with the lower conduction edge in OsSb₂ and the higher valence edge in OsSb₂"}, "standard_errors": {"valence_offset_eV": 0.08, "conduction_offset_eV": 0.08, "interface_dipole_eV": 0.08}, "definitions": {"valence_offset_eV": "The film's valence edge less the substrate's.", "conduction_offset_eV": "The film's conduction edge less the substrate's.", "work_of_separation_J_per_m2": "The energy to part the interface into two relaxed slabs, with the film still strained.", "shortest_distance_across_A": "The shortest distance between an atom of the substrate and one of the film.", "interface_dipole_eV": "How far joining raises the film's levels against the substrate's, from where a common vacuum level puts them.", "standard_errors": "Rough allowances for tied endings, a field in a slab, charge in r²SCAN's bands or a semimetal's gap on the k-mesh. They aren't statistical, and leave out the method's own error."}, "search": ["the learned potential PET-MAD, with D3's dispersion, relaxed 32 placings of 2 pairs of endings, and has a work of separation of 1.26 J/m² for this one", "BeS(100) is made neutral by a partly filled outer plane, and ends, before relaxing and in 2 cells of its face, in Be, S₂ at 1.2 Å, Be₂ at 2.4 Å", "OsSb₂ ends, before relaxing and in one cell of its face, in Sb₂, Os₂ at 0.5 Å, Sb₂ at 1.0 Å, Sb₂ at 2.8 Å"], "other_endings": ["in the same DFT with BeS ending in S, Be₂ at 1.2 Å, S₂ at 2.4 Å, which ranks 0.07 J/m² behind: valence offset +2.13 eV, conduction offset −1.07 eV, dipole −1.41 eV and work of separation 0.97 J/m², with a bare ionisation energy of 8.63 eV for BeS and Os–S nearest across (its joined cell's furthest atom, of S, moved 0.62 Å; less sure, for next to no gap in the joined cell and states deep in a bare slab's gap)"], "bonding": "shortest distance across 2.20 Å (Os–Be, the film's atom first); contacts within 1.17 times their covalent radii and 0.7 Å of both atoms' shortest: Os–Be 4.2 per nm² at 2.20–2.35 Å, Sb–Be 2.1 per nm² at 2.47 Å, Os–S 4.2 per nm² at 2.47–2.62 Å, Sb–S 2.1 per nm² at 2.71 Å", "structure": {"cell_A": [[0.0, 6.88, 0.0], [-6.88, 0.0, 0.0], [0.0, 0.0, 53.76]], "symbols": "Be S S Be Be S S Be Be S S Be Be S S Be Be S S Be Be S S Be Be S S Be Be S S Be Be S S Be Be S S Be Be S S Be Be S S Be Be S S Be Be S S Be Be S S Be Be S S Be Sb Sb Os Os Sb Sb Sb Sb Os Os Sb Sb Sb Sb Os Os Sb Sb Sb Sb Os Os Sb Sb Sb Sb Os Os Sb Sb Sb Sb Os Os Sb Sb Sb Sb Os Os Sb Sb Sb Sb Os Os Sb Sb", "substrate_atoms": 64, "positions_from_the_learned_potential_A": [[-3.44, 3.44, 6.89], [-6.88, 5.02, 7.06], [-0.0, 1.86, 7.06], [-1.72, 5.16, 8.31], [-1.72, 1.72, 8.31], [-1.73, 3.44, 9.54], [-5.15, 3.44, 9.54], [-3.44, 3.44, 10.75], [-6.88, 3.44, 10.75], [-6.88, 5.16, 11.95], [-6.88, 1.72, 11.95], [-1.72, 5.16, 13.17], [-1.72, 1.72, 13.17], [-1.72, 3.44, 14.38], [-5.16, 3.44, 14.38], [-3.44, 3.44, 15.6], [-6.88, 3.44, 15.6], [-6.88, 5.16, 16.81], [-6.88, 1.72, 16.81], [-1.72, 5.16, 18.03], [-1.72, 1.72, 18.03], [-1.72, 3.44, 19.25], [-5.16, 3.44, 19.25], [-3.44, 3.44, 20.43], [-0.0, 3.44, 20.44], [-6.87, 5.16, 21.66], [-6.87, 1.72, 21.67], [-1.72, 5.14, 22.83], [-5.18, 5.16, 22.89], [-1.67, 3.42, 24.0], [-4.9, 3.45, 24.15], [-6.73, 3.22, 24.73], [-6.88, 0.0, 6.89], [-3.44, 1.58, 7.06], [-3.44, 5.3, 7.06], [-5.16, 1.72, 8.31], [-5.16, 5.16, 8.31], [-5.17, 6.88, 9.54], [-1.71, 6.88, 9.54], [-0.0, 6.88, 10.75], [-3.44, 0.0, 10.75], [-3.44, 1.72, 11.95], [-3.44, 5.16, 11.95], [-5.16, 1.72, 13.17], [-5.16, 5.16, 13.17], [-5.16, 6.88, 14.38], [-1.72, 6.88, 14.38], [-6.88, 6.88, 15.6], [-3.44, 6.88, 15.6], [-3.44, 1.72, 16.81], [-3.44, 5.16, 16.81], [-5.16, 1.72, 18.03], [-5.16, 5.16, 18.03], [-5.16, 6.88, 19.25], [-1.72, 6.88, 19.25], [-6.87, 0.0, 20.44], [-3.44, 6.87, 20.43], [-3.44, 1.71, 21.66], [-3.46, 5.16, 21.67], [-5.13, 1.76, 22.86], [-1.73, 1.67, 22.86], [-5.29, 0.05, 24.07], [-1.78, 6.82, 24.1], [-3.54, 6.84, 24.97], [-3.18, 6.41, 46.87], [-4.57, 2.97, 46.86], [-5.5, 0.58, 46.33], [-2.26, 4.02, 46.33], [-1.15, 1.59, 46.18], [-6.6, 5.03, 46.18], [-3.14, 4.84, 44.09], [-4.61, 1.39, 44.09], [-5.61, 5.78, 43.64], [-2.14, 2.34, 43.65], [-1.17, 6.79, 43.18], [-6.57, 3.34, 43.18], [-3.13, 3.22, 41.33], [-4.62, 6.66, 41.33], [-5.59, 4.19, 40.83], [-2.15, 0.75, 40.83], [-1.18, 5.16, 40.34], [-6.57, 1.72, 40.34], [-3.13, 1.66, 38.52], [-4.62, 5.1, 38.52], [-5.59, 2.63, 38.02], [-2.15, 6.07, 38.02], [-1.18, 3.6, 37.53], [-6.57, 0.15, 37.52], [-3.13, 0.1, 35.71], [-4.62, 3.54, 35.71], [-5.59, 1.06, 35.21], [-2.15, 4.5, 35.21], [-1.18, 2.03, 34.71], [-6.57, 5.47, 34.71], [-3.13, 5.41, 32.9], [-4.62, 1.97, 32.89], [-5.59, 6.38, 32.4], [-2.15, 2.94, 32.4], [-1.18, 0.47, 31.9], [-6.57, 3.91, 31.9], [-3.14, 3.8, 30.09], [-4.61, 0.38, 30.08], [-5.57, 4.8, 29.57], [-2.17, 1.35, 29.54], [-1.2, 5.77, 29.16], [-6.56, 2.33, 29.13], [-3.17, 2.2, 27.2], [-4.58, 5.62, 27.25], [-5.67, 3.22, 26.74], [-2.07, 6.7, 26.7], [-1.25, 4.22, 26.57], [-6.5, 0.74, 26.43]], "relaxed_positions_A": [[-3.44, 3.44, 6.89], [-6.88, 5.02, 7.06], [-0.0, 1.86, 7.06], [-1.72, 5.16, 8.31], [-1.72, 1.72, 8.31], [-1.73, 3.44, 9.54], [-5.15, 3.44, 9.54], [-3.44, 3.44, 10.75], [-6.88, 3.44, 10.75], [-6.88, 5.16, 11.95], [-6.88, 1.72, 11.95], [-1.72, 5.16, 13.17], [-1.72, 1.72, 13.17], [-1.72, 3.44, 14.38], [-5.16, 3.44, 14.38], [-3.44, 3.44, 15.6], [-6.88, 3.44, 15.6], [-6.88, 5.16, 16.81], [-6.88, 1.72, 16.81], [-1.72, 5.16, 18.03], [-1.72, 1.72, 18.03], [-1.72, 3.44, 19.25], [-5.16, 3.44, 19.25], [-3.45, 3.44, 20.46], [-0.0, 3.44, 20.46], [-6.88, 5.16, 21.69], [-6.86, 1.72, 21.66], [-1.74, 5.07, 22.9], [-5.19, 5.17, 22.94], [-1.77, 3.34, 24.02], [-5.01, 3.49, 24.22], [-6.86, 3.36, 24.88], [-6.88, 0.0, 6.89], [-3.44, 1.58, 7.06], [-3.44, 5.3, 7.06], [-5.16, 1.72, 8.31], [-5.16, 5.16, 8.31], [-5.17, 6.88, 9.54], [-1.71, 6.88, 9.54], [-0.0, 6.88, 10.75], [-3.44, 0.0, 10.75], [-3.44, 1.72, 11.95], [-3.44, 5.16, 11.95], [-5.16, 1.72, 13.17], [-5.16, 5.16, 13.17], [-5.16, 6.88, 14.38], [-1.72, 6.88, 14.38], [-6.88, 6.88, 15.6], [-3.44, 6.88, 15.6], [-3.44, 1.72, 16.81], [-3.44, 5.16, 16.81], [-5.16, 1.72, 18.03], [-5.16, 5.16, 18.03], [-5.16, 6.88, 19.25], [-1.72, 6.88, 19.25], [-6.87, -0.0, 20.46], [-3.45, 6.87, 20.46], [-3.44, 1.71, 21.67], [-3.47, 5.16, 21.69], [-5.15, 1.8, 22.89], [-1.71, 1.68, 22.87], [-5.29, 0.12, 24.11], [-1.74, 6.8, 24.11], [-3.51, 7.04, 24.96], [-2.98, 6.51, 46.93], [-4.38, 3.06, 46.92], [-5.3, 0.67, 46.4], [-2.06, 4.12, 46.4], [-0.95, 1.69, 46.25], [-6.4, 5.13, 46.24], [-2.94, 4.93, 44.15], [-4.41, 1.49, 44.15], [-5.42, 5.88, 43.71], [-1.94, 2.44, 43.71], [-0.98, 6.89, 43.25], [-6.38, 3.44, 43.25], [-2.94, 3.32, 41.4], [-4.42, 6.76, 41.39], [-5.4, 4.29, 40.9], [-1.96, 0.85, 40.9], [-0.98, 5.26, 40.4], [-6.38, 1.81, 40.4], [-2.94, 1.76, 38.58], [-4.42, 5.2, 38.58], [-5.4, 2.72, 38.09], [-1.96, 6.16, 38.09], [-0.98, 3.69, 37.59], [-6.38, 0.25, 37.59], [-2.94, 0.19, 35.77], [-4.42, 3.63, 35.77], [-5.4, 1.16, 35.27], [-1.96, 4.6, 35.28], [-0.98, 2.13, 34.78], [-6.38, 5.57, 34.78], [-2.94, 5.51, 32.96], [-4.42, 2.07, 32.96], [-5.4, 6.48, 32.46], [-1.96, 3.04, 32.47], [-0.98, 0.57, 31.97], [-6.38, 4.01, 31.97], [-2.95, 3.89, 30.14], [-4.42, 0.47, 30.15], [-5.36, 4.89, 29.61], [-1.99, 1.47, 29.66], [-0.99, 5.84, 29.23], [-6.38, 2.42, 29.19], [-3.02, 2.29, 27.24], [-4.43, 5.71, 27.24], [-5.5, 3.32, 26.79], [-2.02, 6.84, 26.57], [-1.12, 4.37, 26.82], [-6.42, 0.83, 26.47]], "largest_force_eV_per_A": 0.059}, "notes_on_the_results": {"warnings": ["BeS's bare levels, and so the dipole, are those of its partly filled plane, and may be far from a real surface's. So may the line-up, where the crystals hardly bond.", "The slab of OsSb₂ carries a field, by which its levels are put 0.52 eV lower at the interface than in its middle. The values are less sure for that.", "Alone, the slab of OsSb₂ has states deep in its gap, as a face that isn't fully reconstructed does. Its bare levels, the dipole and the work may therefore be far from a real surface's, and so may the line-up where the crystals hardly bond.", "The joined cell has next to no gap in r²SCAN, so the offsets depend on how the states there are filled."]}, "run_times": ["structure search with the learned potential PET-MAD and D3 (112 atoms): 154 s on 16 vCPUs (Intel Xeon).", "r²SCAN+rVV10 potentials and edges of a bulk crystal in our DFT code, 2 runs (2 to 6 atoms): 4 s each on 16 vCPUs (AMD EPYC).", "HSE06 band edges of a bulk crystal in our DFT code, 2 runs (2 to 6 atoms): 6 to 11 s each on 16 vCPUs (AMD EPYC).", "r²SCAN+rVV10 relaxation of a slab in our DFT code, 5 runs (48 to 112 atoms): 22 to 712 s each on 16 vCPUs (AMD EPYC).", "r²SCAN+rVV10 single point of a slab in our DFT code, 5 runs (48 to 112 atoms): 18 to 166 s each on 16 vCPUs (AMD EPYC, Intel Xeon)."]}